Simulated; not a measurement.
{"formula": "Zr12CuAl3", "space_group": "P4/mmm", "property": "orbital make-up of the electronic states", "method": {"name": "r²SCAN, with Löwdin's projections of the states", "program": "our DFT code", "known_error": "In our tests on 61 crystals, our DFT code and VASP agreed within 0.05 eV on a centre and 1 point on a share nine times in ten, but another choice of orbitals often changes a share by 10 to 60% of itself, and typically moves a centre by 0.1 eV, or by 0.3 for an early metal's d and 0.7 for a metal's p."}, "notes": ["Our DFT code projects the states on free atoms' orbitals, made orthogonal by Löwdin's method, and our own script averages over energy, so counts and shares are approximate.", "A shell's centre is the mean energy of the middle 80% of its filled states, over all its element's atoms, and its marks are the means around their 10% and 90% points. Its count includes its share of the bonds, so a formally empty shell has one too.", "Energies are from the Fermi level, and states are counted down to −12 eV, or −17 for Zr 4d and Al 3p. A shell may have gaps between its marks, so its centre is a mean and needn't be a level. Weight in a distant band can pull a mark far out, and the centre too.", "Densities of states are of both spins, and are converged to about 5%, except beside narrow peaks and in dips. Those at the Fermi level are averaged over about 0.1 eV, so beside a steep edge they take in its tail.", "The rest of the states lies in shells that aren't named, such as most elements' outer s, or in no orbital, as between the atoms. Most metals' empty p shells aren't projected on, so their neighbours' counts and shares take in part of that weight."], "values": {"filled_shells": {"Zr 4d": {"electrons_per_atom": 3.1, "centre_eV": -1.49, "lower_mark_eV": -3.4, "upper_mark_eV": -0.3}, "Cu 3d": {"electrons_per_atom": 9.6, "centre_eV": -2.79, "lower_mark_eV": -3.1, "upper_mark_eV": -1.9}, "Al 3p": {"electrons_per_atom": 2.4, "centre_eV": -2.22, "lower_mark_eV": -3.7, "upper_mark_eV": -0.8}}, "states_at_the_fermi_level_per_eV_per_atom": 0.92, "mean_states_per_eV_per_atom_in_ranges_from_the_fermi_level": {"−1.5 to 0 eV": 1.01, "−0.3 to 0 eV": 0.88, "0 to 0.3 eV": 0.74, "0 to 1.5 eV": 0.92}, "shares_at_the_fermi_level_percent": {"Zr 4d": 82, "Al 3p": 5, "Cu 3d": 1, "the rest": 12}, "states_at_the_fermi_level_per_eV_per_atom_of_its_element": {"Zr 4d": 1.01, "Cu 3d": 0.18, "Al 3p": 0.23}}, "structure": {"cell": {"a": 4.361, "c": 17.417}, "sites": [["Zr", "1a", 0, 0, 0], ["Zr", "1b", 0, 0, 0.5], ["Zr", "2g", 0, 0, 0.2476], ["Zr", "4i", 0, 0.5, 0.1226], ["Zr", "4i", 0, 0.5, 0.3743], ["Cu", "1c", 0.5, 0.5, 0], ["Al", "1d", 0.5, 0.5, 0.5], ["Al", "2h", 0.5, 0.5, 0.2468]], "relaxed_in": "r²SCAN", "starting_structure": "a guess, made by putting other elements into a known structure and scaling its cell"}, "ground_state": {"method": "r²SCAN", "program": "our DFT code", "energy_above_hull_meV_per_atom": 39, "magnetic_order": "none"}, "notes_on_the_results": {"notes": ["Within 1.5 eV of the Fermi level the density of states, per eV and atom and averaged over about 0.1 eV, is highest (1.58) at +0.70 eV. It stays above half of that from +0.38 to +1.08 eV. Within 1.5 eV of the Fermi level it is lowest (0.33) at the upper end of that range."]}, "run_times": {"this_property": ["Our DFT code, r²SCAN single point with density of states (16 atoms, 192 k-points, 900-point k-mesh for the density of states): 37 s on 16 vCPUs (Intel Xeon)."]}}